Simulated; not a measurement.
{"formula": "Zr2NiSn", "space_group": "P2_1/m", "property": "plasma frequency and Fermi velocity", "method": {"name": "r²SCAN", "program": "The DFT code and BoltzTraP2 26.3.1", "known_error": "In our tests on 28 metals, its plasma frequencies missed the measured ones by 13% in the median and were mostly too high, most of all in the magnets Fe and FeSn, at 1.7 and 2.6 times the measured."}, "notes": ["BoltzTraP2 interpolated the bands from 924 irreducible k-points. The sums over the Fermi surface are at 300 K, without spin–orbit coupling. The plasma frequency is Drude's, unscreened. All electrons are taken to have one mean free path λ, which isn't calculated. Correlations that make electrons heavier are left out."], "values": {"plasma_frequency_eV": 3.44, "rms_fermi_velocity_1e5_m_per_s": 3.58, "resistivity_times_mean_free_path_1e-16_ohm_m2": 15.8, "lowest_plasma_frequency_eV": 2.65, "highest_plasma_frequency_eV": 4.25, "resistivity_times_mean_free_path_along_best_axis_1e-16_ohm_m2": 10.7, "resistivity_times_mean_free_path_along_worst_axis_1e-16_ohm_m2": 25.5}, "structure": {"cell": {"a": 5.69, "b": 3.772, "c": 8.101, "beta": 112.73}, "sites": [["Zr", "2e", 0.198, 0.25, 0.4468], ["Zr", "2e", 0.2278, 0.25, 0.9031], ["Ni", "2e", 0.6778, 0.25, 0.3016], ["Sn", "2e", 0.6689, 0.25, 0.7919]], "relaxed_in": "r²SCAN", "starting_structure": "a guess, made by putting other elements into a known structure and scaling its cell"}, "ground_state": {"method": "r²SCAN", "program": "dft", "energy_above_hull_meV_per_atom": 141, "magnetic_order": "none"}, "notes_on_the_results": {"notes": ["The plasma frequency is 4.25 eV along b, 3.22 at 20° from c and 2.65 at 20° from the normal to the bc plane, with a root mean square of 3.44. On their own k-mesh, these sums have 0.71 states per eV and atom at the Fermi level.", "The resistivity times λ is 10.7 × 10⁻¹⁶ Ω m² along b, 17.6 at 5° from [10−1] and 25.5 at 16° from [101], with a harmonic mean of 15.8."]}, "run_times": {"this_property": ["r²SCAN single point with band energies, 5 runs (8 atoms, 280 k-points): from 9 s (bands at 126 k-points) to 20 s (bands at 924 k-points) on 16 vCPUs (AMD EPYC), summing to 75 s.", "BoltzTraP2, band interpolation and Boltzmann transport, 3 runs (8 atoms, 8 bands): from 3 s (126 irreducible k-points) to 6 s (924 irreducible k-points) on 4 vCPUs (Intel Xeon), summing to 12 s.", "Together these used 21 vCPU-minutes."]}}